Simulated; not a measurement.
{"material": "Immm V₃B₄(001) on P-4m2 AlInAs₂(001) [zincblende (100)]", "family": "metals on semiconductors and insulators", "design": {"substrate": "AlInAs2", "film": "V3B4", "fit": 1}, "method": "One abrupt interface between two stoichiometric slabs in vacuum, at 0 K, with the film strained to the substrate. Indices are on the axes of each space group's standard setting. Each crystal was relaxed beforehand in r²SCAN+rVV10 in VASP. The learned potential PET-MAD ranked its faces and endings, and with D3 chose the arrangement, and but for magnetic metals and some other magnets set the film's thinning and inner displacements and each slab's far face, which DFT holds as they are. r²SCAN+rVV10 in our DFT code (PAW, 480 eV, dipole correction) relaxed up to 6 Å on each side of the interface, and the same atoms of each slab alone, for up to three pairs of endings. The values are those of the pair with the highest work of separation less the cost of its two cuts, which is the potential's less what the bare slabs gain in DFT. Band edges are those of the unstrained bulk crystals in HSE06, plus any spin–orbit shift from r²SCAN in VASP, lined up by the atoms' potentials in each slab's middle, and followed to the interface along any field there.", "check_against_measurements": {"summary": "The barriers were compared with published measurements on 249 pairs, whatever face was measured and with a pair's two barriers related by its measured gap, and were 0.45 eV off for electrons and 0.53 for holes (root mean square), with the largest misses on wide gaps. Their differences between two substrates under one metal beat predicting none, though for electrons only narrowly without the gaps of over 5 eV, but those between two metals on one substrate didn't: they were 0.44 eV off against 0.38, though 70% of those measured at 0.2 eV or more had the right sign. The works were compared with those of 62 pairs, mostly from liquid drops on ceramics or glass and then raised by 28% (the median by which the solid metals' calculated surface energies exceed their liquids' measured surface tensions), and were 0.76 J/m² too high on average, most of all on nitrides, SiC and diamond, and their differences were worse than predicting none (1.04 against 0.54 J/m²). The dipole is unchecked. Where two metals' barriers were calculated to differ by 0.65 eV or more, the measured difference was typically a third of that, so a ranking of metals is the calculation's, and may not hold in real contacts. The 25 electron barriers that were calculated at 0.6 eV or less, with 1.5 eV or more for holes, were 0.5 eV too low on average. About a fifth of the library was added after this comparison: most of its magnets, ordered alloys and semimetals, every crystal of over 24 atoms, and those with Pr, Nd or a noble gas. Eleven electron barriers with those metals, seven of them Cr's, were then 0.77 eV off, or 0.43 without Cr on BN, which was 2.2 eV too low. Three more were stopped unfinished.", "properties": {"electron barrier": {"bar": "missed, with an error in a change of substrate of 0.63 eV, against a bar of 0.40 and 1.31 for predicting no change", "least_change_taken_as_resolved": "0.65 eV"}, "hole barrier": {"bar": "missed, with an error in a change of substrate of 0.80 eV, against a bar of 0.40 and 1.71 for predicting no change", "least_change_taken_as_resolved": "0.8 eV"}}, "failed": {"a barrier's change between two metals on one substrate": "an error of 0.44 eV, against a bar of 0.40 and 0.38 for predicting no change", "work of separation": "an error in a change of 1.04 J/m², against a bar of 0.45 and 0.54 for predicting no change"}}, "warnings": ["Under this face, AlInAs₂'s ordered cell has planes with unlike shares of In and Al, where a random alloy's are alike. So its bare levels and the values belong to this ordering and ending, and needn't be the alloy's.", "AlInAs₂ is a small ordered cell, which stands for a crystal whose mixed atoms are usually disordered. Its gap and band edges may differ from a random one's by a few tenths of an eV.", "Nothing tests how far the two crystals would react in time, or whether this interface could be grown. Other faces, endings or oxygen contents can give very different values."], "caution": "Some of these results are doubtful; see the notes after them.", "substrate": {"formula": "AlInAs2", "space_group": "P-4m2", "lattice_lengths_A": [4.14, 4.14, 5.898], "face": "(001)", "cells_in_the_ending": 2, "outer_planes_before_relaxing": "In, As₂ at 1.6 Å, Al₂ at 2.9 Å", "on_the_relaxed_bare_face": "each element's outermost atom lies at a depth of 0.0 Å for In, 0.3 Å for As and 1.7 Å for Al", "hse06_gap_eV": 1.4, "r2scan_rvv10_gap_without_spin_orbit_coupling_eV": 1.22, "spin_orbit_coupling_included": true, "bare_ionisation_energy_eV": 4.91, "bare_electron_affinity_eV": 3.51}, "film": {"formula": "V3B4", "space_group": "Immm", "lattice_lengths_A": [2.967, 3.022, 13.148], "face": "(001)", "cells_in_the_ending": 1, "outer_planes_before_relaxing": "V, B at 0.7 Å, B at 1.6 Å, V at 2.5 Å", "on_the_relaxed_bare_face": "each element's outermost atom lies at a depth of 0.0 Å for V and 0.6 Å for B", "note": "The lattice lengths are the unstrained crystal's, and the bare levels the strained film's.", "bare_work_function_eV": 4.23}, "fit": "4 cells of V₃B₄(001) on 2 of AlInAs₂(001), with [010] along [110], in 34.3 Å² and 88 atoms; the film is strained by −1.3% and −3.1% in the plane and +1.0% along its normal", "values": {"electron_barrier_eV": 0.58, "hole_barrier_eV": 0.81, "work_of_separation_J_per_m2": 2.34, "shortest_distance_across_A": 2.53, "interface_dipole_eV": 0.13}, "standard_errors": {}, "definitions": {"electron_barrier_eV": "The substrate's conduction edge less the Fermi level.", "hole_barrier_eV": "The Fermi level less the substrate's valence edge.", "work_of_separation_J_per_m2": "The energy to part the interface into two relaxed slabs, with the film still strained.", "shortest_distance_across_A": "The shortest distance between an atom of the substrate and one of the film.", "interface_dipole_eV": "How far joining raises the film's levels against the substrate's, from where a common vacuum level puts them."}, "search": ["the learned potential PET-MAD, with D3's dispersion, relaxed 32 placings, and has a work of separation of 2.44 J/m² for this one", "AlInAs₂(001) is made neutral by a partly filled outer plane, and ends, before relaxing and in 2 cells of its face, in In, As₂ at 1.6 Å, Al₂ at 2.9 Å", "V₃B₄ ends, before relaxing and in one cell of its face, in V, B at 0.7 Å, B at 1.6 Å, V at 2.5 Å", "AlInAs₂'s indices are on its ordered cell's axes, and its (001) is the (100) face of its parent zincblende"], "other_endings": [], "bonding": "shortest distance across 2.53 Å (V–As, the film's atom first); contacts within 1.17 times their covalent radii and 0.7 Å of both atoms' shortest: V–As 5.8 per nm² at 2.53 Å, B–In 2.9 per nm² at 2.57 Å, V–In 11.7 per nm² at 2.70–2.97 Å", "structure": {"cell_A": [[4.14, 4.14, 0.0], [-4.14, 4.14, 0.0], [0.0, 0.0, 48.0]], "symbols": "In As As Al Al As As In In As As Al Al As As In In As As Al Al As As In In As As Al Al As As In V B B V B B V V B B V B B V V B B V B B V V B B V B B V V B B V B B V V B B V B B V V B B V B B V V B B V B B V", "substrate_atoms": 32, "positions_from_the_learned_potential_A": [[-0.0, 0.01, 6.66], [0.0, 5.82, 6.86], [-0.0, 2.47, 6.86], [-2.07, 6.21, 8.29], [2.07, 6.21, 8.29], [2.09, 4.14, 9.66], [-2.09, 4.14, 9.66], [0.0, 0.0, 11.26], [0.0, 4.14, 11.26], [0.0, 6.21, 12.86], [0.0, 2.07, 12.86], [2.07, 2.07, 14.21], [2.07, 6.21, 14.21], [2.07, 4.14, 15.55], [-2.07, 4.14, 15.55], [0.0, 0.0, 17.16], [0.0, 4.14, 17.16], [0.0, 6.21, 18.76], [0.0, 2.07, 18.76], [2.07, 2.07, 20.1], [2.07, 6.21, 20.1], [2.07, 4.14, 21.45], [-2.07, 4.14, 21.45], [0.0, 0.0, 23.05], [0.0, 4.14, 23.05], [-0.0, 6.18, 24.66], [-0.0, 2.1, 24.66], [-2.08, 6.17, 26.02], [2.08, 6.18, 26.02], [2.54, 4.08, 27.41], [-2.57, 4.09, 27.41], [-0.01, 4.57, 28.01], [-0.04, 0.31, 41.34], [-0.03, 6.52, 40.79], [3.07, 3.42, 39.82], [-3.14, 3.42, 38.92], [3.07, 3.42, 38.08], [-0.03, 6.52, 37.15], [-2.1, 2.38, 36.45], [-2.1, 4.46, 34.82], [-2.1, 2.39, 34.14], [-3.14, 3.42, 33.2], [3.07, 3.42, 32.34], [-3.14, 3.41, 31.47], [-2.11, 2.37, 30.53], [-0.05, 6.6, 29.86], [2.03, 2.38, 41.34], [-2.1, 4.45, 40.79], [1.0, 1.35, 39.82], [-1.07, 5.49, 38.92], [1.0, 1.35, 38.08], [-2.1, 4.45, 37.15], [-0.03, 4.45, 36.45], [-0.03, 6.53, 34.82], [-0.03, 4.46, 34.13], [-1.07, 5.49, 33.19], [1.01, 1.35, 32.35], [-1.06, 5.5, 31.45], [-0.03, 4.45, 30.54], [-2.12, 4.44, 29.88], [-2.11, 2.38, 41.34], [2.04, 4.45, 40.79], [1.0, 5.49, 39.82], [-1.07, 1.35, 38.92], [1.0, 5.49, 38.08], [2.04, 4.45, 37.15], [-0.03, 0.32, 36.45], [-0.03, 2.39, 34.82], [-0.03, 0.32, 34.13], [-1.07, 1.35, 33.2], [1.0, 5.49, 32.33], [-1.07, 1.36, 31.48], [-0.03, 0.33, 30.58], [2.07, 4.43, 29.88], [-0.04, 4.45, 41.34], [-0.03, 2.38, 40.79], [-1.07, 3.42, 39.82], [1.0, 3.42, 38.92], [-1.07, 3.42, 38.08], [-0.03, 2.38, 37.15], [2.04, 2.38, 36.45], [2.04, 4.46, 34.82], [2.04, 2.39, 34.13], [1.0, 3.42, 33.19], [-1.07, 3.42, 32.34], [0.99, 3.41, 31.45], [2.03, 2.37, 30.53], [-0.04, 2.35, 29.9]], "relaxed_positions_A": [[-0.0, 0.01, 6.66], [0.0, 5.82, 6.86], [-0.0, 2.47, 6.86], [-2.07, 6.21, 8.29], [2.07, 6.21, 8.29], [2.09, 4.14, 9.66], [-2.09, 4.14, 9.66], [0.0, 0.0, 11.26], [0.0, 4.14, 11.26], [0.0, 6.21, 12.86], [0.0, 2.07, 12.86], [2.07, 2.07, 14.21], [2.07, 6.21, 14.21], [2.07, 4.14, 15.55], [-2.07, 4.14, 15.55], [0.0, 0.0, 17.16], [0.0, 4.14, 17.16], [0.0, 6.21, 18.76], [0.0, 2.07, 18.76], [2.07, 2.07, 20.1], [2.07, 6.21, 20.1], [2.07, 4.14, 21.45], [-2.07, 4.14, 21.45], [0.0, 0.0, 23.05], [0.0, 4.14, 23.05], [-0.01, 6.17, 24.66], [-0.0, 2.09, 24.66], [-2.09, 6.11, 26.04], [2.08, 6.11, 26.03], [2.51, 4.02, 27.4], [-2.55, 4.0, 27.41], [-0.02, 4.65, 27.98], [-0.03, 0.35, 41.35], [-0.03, 6.56, 40.8], [3.07, 3.46, 39.83], [-3.14, 3.46, 38.93], [3.07, 3.46, 38.09], [-0.03, 6.56, 37.16], [-2.1, 2.42, 36.46], [-2.1, 4.49, 34.83], [-2.1, 2.42, 34.14], [-3.14, 3.46, 33.2], [3.07, 3.46, 32.33], [-3.13, 3.46, 31.46], [-2.11, 2.41, 30.54], [-0.03, 6.63, 29.82], [2.04, 2.42, 41.35], [-2.1, 4.49, 40.8], [1.0, 1.39, 39.83], [-1.07, 5.53, 38.93], [1.0, 1.39, 38.09], [-2.1, 4.49, 37.16], [-0.03, 4.49, 36.46], [-0.03, 6.56, 34.83], [-0.03, 4.49, 34.13], [-1.06, 5.53, 33.19], [1.01, 1.39, 32.34], [-1.06, 5.54, 31.44], [-0.03, 4.5, 30.55], [-2.12, 4.48, 29.86], [-2.1, 2.42, 41.35], [2.04, 4.49, 40.8], [1.0, 5.53, 39.83], [-1.07, 1.39, 38.93], [1.0, 5.53, 38.09], [2.04, 4.49, 37.16], [-0.03, 0.35, 36.46], [-0.03, 2.42, 34.83], [-0.03, 0.35, 34.14], [-1.07, 1.39, 33.2], [1.0, 5.53, 32.33], [-1.07, 1.39, 31.47], [-0.03, 0.36, 30.57], [2.07, 4.48, 29.85], [-0.03, 4.49, 41.35], [-0.03, 2.42, 40.8], [-1.07, 3.46, 39.83], [1.0, 3.46, 38.93], [-1.07, 3.46, 38.09], [-0.03, 2.42, 37.16], [2.04, 2.42, 36.46], [2.04, 4.49, 34.83], [2.04, 2.42, 34.14], [1.0, 3.46, 33.2], [-1.07, 3.46, 32.33], [1.0, 3.46, 31.44], [2.04, 2.41, 30.52], [-0.04, 2.4, 29.91]], "largest_force_eV_per_A": 0.043}, "notes_on_the_results": {"known_limit": "Against measurements of liquid metals on crystals with a gap, this method's works of separation did worse than predicting no change. They are those of ideal, clean faces, and can be many times the measured ones, above all on diamond, SiC and nitrides. ", "warnings": ["AlInAs₂'s bare levels, and so the dipole, are those of its partly filled plane, and may be far from a real surface's. So may the line-up, where the crystals hardly bond.", "Alone, the slab of AlInAs₂ has rearranged, moving an atom of In by 1.2 Å, much as in the joined cell. Its bare levels are that slab's, and the work is measured against it."]}, "run_times": ["structure search with the learned potential PET-MAD and D3 (88 atoms): 134 s on 16 vCPUs (AMD EPYC).", "r²SCAN+rVV10 potentials and edges of a bulk crystal in our DFT code (4 atoms): 4 s on 16 vCPUs (AMD EPYC).", "HSE06 band edges of a bulk crystal in our DFT code (4 atoms): 7 s on 16 vCPUs (AMD EPYC).", "r²SCAN+rVV10 relaxation of a slab in our DFT code, 3 runs (32 to 88 atoms): 55 to 272 s each on 16 vCPUs (AMD EPYC).", "r²SCAN+rVV10 single point of a slab in our DFT code, 3 runs (32 to 88 atoms): 35 to 181 s each on 16 vCPUs (AMD EPYC, Intel Xeon)."]}